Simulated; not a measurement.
{"formula": "FrCmCl4", "space_group": "P-1", "property": "phonon spectrum", "method": {"name": "harmonic phonons by finite displacements in r²SCAN+rVV10", "program": "The DFT code for the forces and phonopy 4.13 for the interpolation, with our own scripts for the force constants and sums", "known_error": "In our tests of r²SCAN on magnetic insulators, mostly with a U, the highest optical frequency at Γ, without any longitudinal shift, was typically 1% from the measured one and at worst 35% (17 crystals), and the entropy, which lacks the spins' part, up to 22% too low (4)."}, "notes": ["The force constants are from frozen waves at 8 distinct wavevectors, on a superlattice that is at least 12 Å across.", "The LO–TO splitting is from Born charges and ε∞ found by perturbation theory with PBEsol+U, on the crystal as relaxed in PBEsol+U, with a U of 4 eV on Cm, so the longitudinal modes and the highest frequency are less sure than the rest.", "The optical frequencies at Γ are without the shift of the longitudinal modes.", "The sums over the modes are given whether or not the crystal survives to each temperature, and leave out anharmonicity, thermal expansion and the spins' part.", "An instability between the calculated wavevectors could be missed, as could a weak one to a uniform strain.", "The Debye temperature is that of a Debye spectrum with the same mean frequency, and can lie far from the usual one, which rests on the sound waves.", "The dispersion's lines are in the reciprocal axes of the conventional cell, and run from Γ up to the wave that doubles the primitive cell. A point with * is interpolated, which is least sure for the lowest branches, and can make a real mode imaginary. At ζ = 0 the longitudinal modes have their shift for that direction.", "Wavevectors q are in the reciprocal axes of the conventional cell.", "The vibrations are calculated without spin–orbit coupling, which can shift them with such heavy atoms.", "We haven't tested the vibrations of any compound of Np, Pu, Am or Cm against measurement.", "The remaining notes are on the crystal's structure and ground state.", "Nearly all the compounds of Cm and Fr from which the hull is built are copies of like elements' compounds, so a missing competing phase is likelier than usual.", "The gap of a halide in r²SCAN+rVV10 is typically 25 to 35% too narrow, by our tests.", "With spin–orbit coupling a gap in r²SCAN+rVV10 is usually too narrow, so it needn't be nearer the real one than the gap without.", "r²SCAN+rVV10 can choose the wrong magnetic order, or give one to a crystal that really has none."], "values": {"has_imaginary_modes": false, "highest_frequency_cm-1": 266, "optical_frequencies_at_gamma_cm-1": [30, 30, 43, 43, 50, 61, 63, 70, 84, 85, 85, 93, 95, 102, 111, 118, 119, 126, 144, 152, 162, 170, 184, 188, 199, 202, 207, 211, 221, 224, 234, 239, 263], "highest_longitudinal_frequency_at_gamma_cm-1": 266, "frequencies_at_zone_boundary_cm-1": {"q = (0, 0, 1/2)": [17, 23, 24, 30, 33, 40, 48, 55, 57, 60, 64, 83, 85, 85, 92, 96, 103, 114, 117, 120, 126, 144, 151, 162, 171, 184, 188, 195, 211, 213, 220, 221, 237, 240, 246, 264], "q = (0, 1/2, 0)": [20, 26, 32, 36, 43, 47, 50, 54, 60, 66, 71, 74, 77, 88, 92, 97, 107, 113, 126, 128, 143, 146, 162, 165, 168, 186, 195, 197, 206, 208, 215, 221, 223, 235, 246, 256], "q = (1/2, 0, 0)": [21, 27, 30, 36, 36, 41, 46, 52, 59, 65, 66, 66, 78, 88, 96, 98, 110, 111, 121, 123, 125, 143, 159, 163, 173, 183, 187, 201, 207, 210, 211, 214, 224, 240, 259, 264], "q = (1/2, 1/2, 1/2)": [22, 29, 30, 37, 39, 41, 42, 54, 59, 64, 66, 76, 81, 86, 97, 97, 111, 115, 124, 124, 133, 138, 160, 166, 172, 188, 196, 199, 201, 206, 214, 216, 222, 235, 249, 262], "q = (1/2, 0, 1/2)": [27, 29, 30, 35, 37, 44, 46, 54, 55, 60, 63, 67, 77, 90, 92, 95, 111, 113, 120, 123, 124, 142, 158, 165, 172, 182, 187, 201, 207, 210, 211, 217, 225, 239, 259, 262], "q = (0, 1/2, 1/2)": [28, 29, 30, 35, 43, 44, 46, 58, 59, 60, 72, 74, 78, 88, 93, 97, 108, 113, 124, 128, 141, 145, 164, 166, 169, 183, 199, 202, 203, 209, 212, 218, 224, 237, 247, 257], "q = (1/2, 1/2, 0)": [28, 29, 31, 42, 43, 45, 50, 55, 55, 61, 66, 72, 80, 86, 96, 98, 111, 115, 124, 125, 132, 138, 159, 166, 171, 188, 194, 198, 202, 208, 214, 215, 223, 233, 250, 263]}, "dispersion_cm-1": {"(ζ, 0, 0)": {"ζ = 0": [0, 0, 0, 30, 31, 43, 43, 50, 61, 63, 70, 85, 85, 88, 95, 97, 102, 116, 119, 126, 135, 144, 152, 162, 171, 184, 188, 201, 205, 207, 211, 221, 234, 239, 251, 265], "ζ = 1/4*": [14, 16, 27, 33, 36, 40, 47, 50, 61, 62, 68, 73, 82, 90, 95, 96, 107, 114, 121, 125, 127, 147, 156, 162, 171, 181, 190, 201, 204, 208, 211, 221, 226, 239, 255, 265], "ζ = 1/2": [21, 27, 30, 36, 36, 41, 46, 52, 59, 65, 66, 66, 78, 88, 96, 98, 110, 111, 121, 123, 125, 143, 159, 163, 173, 183, 187, 201, 207, 210, 211, 214, 224, 240, 259, 264]}, "(0, ζ, 0)": {"ζ = 0": [0, 0, 0, 30, 30, 43, 44, 50, 61, 63, 70, 84, 85, 85, 94, 95, 102, 111, 119, 126, 138, 144, 153, 162, 170, 188, 197, 202, 207, 211, 219, 221, 229, 234, 239, 263], "ζ = 1/4*": [13, 19, 29, 32, 33, 46, 48, 51, 58, 68, 69, 78, 80, 88, 93, 98, 103, 112, 122, 128, 139, 146, 156, 164, 169, 187, 196, 202, 203, 211, 217, 222, 225, 236, 241, 260], "ζ = 1/2": [20, 26, 32, 36, 43, 47, 50, 54, 60, 66, 71, 74, 77, 88, 92, 97, 107, 113, 126, 128, 143, 146, 162, 165, 168, 186, 195, 197, 206, 208, 215, 221, 223, 235, 246, 256]}, "(0, 0, ζ)": {"ζ = 0": [0, 0, 0, 30, 30, 43, 43, 50, 61, 63, 74, 85, 85, 86, 94, 95, 102, 114, 118, 119, 126, 144, 152, 162, 171, 184, 188, 199, 207, 211, 221, 221, 234, 239, 246, 265], "ζ = 1/4*": [10, 14, 25, 28, 32, 38, 45, 51, 60, 63, 69, 84, 85, 85, 93, 96, 103, 114, 118, 119, 126, 144, 152, 162, 171, 184, 188, 196, 210, 212, 220, 221, 235, 239, 246, 265], "ζ = 1/2": [17, 23, 24, 30, 33, 40, 48, 55, 57, 60, 64, 83, 85, 85, 92, 96, 103, 114, 117, 120, 126, 144, 151, 162, 171, 184, 188, 195, 211, 213, 220, 221, 237, 240, 246, 264]}}, "density_of_states": {"bin_width_cm-1": 20, "percent_of_modes": [1, 12, 12, 10, 10, 7, 8, 5, 6, 7, 12, 6, 3, 2]}, "mean_frequency_cm-1": 126, "mean_frequency_by_element_cm-1": {"Fr": 44, "Cm": 83, "Cl": 158}, "debye_temperature_of_the_mean_frequency_K": 242, "widest_gap_cm-1": 0, "zero_point_energy_meV_per_atom": 23.5, "vibrational_free_energy_meV_per_atom": {"50 K": 22, "100 K": 14, "200 K": -14, "298 K": -53, "600 K": -218, "1000 K": -496}, "vibrational_entropy_J_per_K_mol_atoms": {"50 K": 8.8, "100 K": 19.2, "200 K": 33.8, "298 K": 43.2, "600 K": 60.2, "1000 K": 72.9}, "isochoric_heat_capacity_J_per_K_mol_atoms": {"50 K": 11.4, "100 K": 18.5, "200 K": 22.9, "298 K": 24.0, "600 K": 24.7, "1000 K": 24.9}, "isochoric_specific_heat_at_298_K_J_per_g_K": 0.235, "mean_on_site_force_constant_N_per_m": {"Fr": 31, "Cm": 149, "Cl": 60}, "rms_displacement_along_one_axis_at_298_K_Å": {"Fr": 0.167, "Cm": 0.126, "Cl": 0.155}, "rms_displacement_along_one_axis_at_0_K_Å": {"Fr": 0.045, "Cm": 0.036, "Cl": 0.063}, "rms_displacement_by_axis_at_298_K_Å": {"Fr": {"a": 0.201, "b": 0.156, "c": 0.142}, "Cm": {"a": 0.137, "b": 0.119, "c": 0.122}, "Cl": {"a": 0.169, "b": 0.151, "c": 0.147}}}, "structure": {"cell": {"a": 6.49, "b": 6.951, "c": 8.561, "alpha": 90.1, "beta": 96.81, "gamma": 100.83}, "sites": [["Fr", "2i", 0.2464, 0.2787, 0.0493], ["Cm", "2i", 0.1882, 0.7967, 0.4474], ["Cl", "2i", 0.1001, -0.0033, 0.7041], ["Cl", "2i", 0.1233, 0.5138, 0.6819], ["Cl", "2i", 0.304, 0.7806, 0.1545], ["Cl", "2i", 0.4076, 0.2041, 0.4363]], "relaxed_in": "r²SCAN+rVV10", "starting_structure": "a guess, made by putting other elements into another crystal's structure, with its cell estimated from like compounds, by learned potentials and a fit to DFT's volumes"}, "ground_state": {"method": "r²SCAN+rVV10", "program": "dft", "energy_above_hull_meV_per_atom": 10, "magnetic_order": "antiferromagnetic"}, "notes_on_the_results": {"notes": ["The zone's boundary is listed only where a wave doubles the cell. The softest mode there has 64% of its kinetic energy on Cm and 30% on Cl, and moves the atoms mostly along a.", "The spectrum has no gap wider than 6 cm⁻¹.", "The forces are those of its calculated antiferromagnetic order at 0 K."]}, "run_times": {"this_property": ["r²SCAN+rVV10 single point, 163 runs (spin-polarised): from 1.9 min (12 atoms, 32 k-points) to 6.1 min (24 atoms, 16 k-points) on 16 vCPUs (AMD EPYC), summing to 10 h.", "PBEsol+U single point (12 atoms, 24 k-points, spin-polarised): 28 s on 4 vCPUs (AMD EPYC).", "PBEsol+U single point (12 atoms, 120 k-points, spin-polarised): 35 s on 16 vCPUs (AMD EPYC).", "PBEsol+U relaxation (12 atoms, 24 k-points, spin-polarised, 8 steps): 50 s on 16 vCPUs (AMD EPYC).", "PBEsol+U single point with band energies, 2 runs (12 atoms, 120 k-points, spin-polarised): 33 s (bands at 22 k-points) and 48 s (bands at 105 k-points) on 16 vCPUs (AMD EPYC).", "PBEsol+U DFPT permittivity and Born charges with their ground state (12 atoms, 30 k-points, 96-point k-mesh for the field's response in a reduced basis, spin-polarised): 2.0 min on 16 vCPUs (AMD EPYC).", "phonopy, phonon spectrum and thermal properties from given force constants (12 atoms): 4 s on 4 vCPUs (AMD EPYC).", "phonopy, phonon density of states from given force constants (12 atoms): 3 s on 4 vCPUs (AMD EPYC).", "phonopy, phonon dispersion from given force constants (12 atoms): 2 s on 4 vCPUs (AMD EPYC).", "Together these used 167 vCPU-hours."]}}